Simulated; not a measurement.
{"formula": "Cs3B3O4(OH)4·2H2O", "space_group": "Cmc2_1", "property": "orbital make-up of the electronic states", "method": {"name": "r²SCAN, with Löwdin's projections of the states", "program": "our DFT code", "known_error": "In our tests on 61 crystals, our DFT code and VASP agreed within 0.05 eV on a centre and 1 point on a share nine times in ten, but another choice of orbitals often changes a share by 10 to 60% of itself, and typically moves a centre by 0.1 eV, or by 0.3 for an early metal's d and 0.7 for a metal's p."}, "notes": ["Our DFT code projects the states on free atoms' orbitals, made orthogonal by Löwdin's method, and our own script averages over energy, so counts and shares are approximate.", "A shell's centre is the mean energy of the middle 80% of its filled states, over all its element's atoms, and its marks are the means around their 10% and 90% points. Its count includes its share of the bonds, so a formally empty shell has one too.", "What a shell has below the lowest energy that is counted, as in the 2s bands of N, O and F, is left out, so its count can be short.", "Energies are from the valence-band top, and states are counted down to −12 eV, or −17 for Cs 5p. A shell may have gaps between its marks, so its centre is a mean and needn't be a level. Weight in a distant band can pull a mark far out, and the centre too.", "The shares of the highest filled and the lowest empty state are means over any states that are degenerate with them. Those within 0.3 eV can differ, since a flatter band nearby can outweigh that state.", "The empty d shell of Cs isn't projected on, so the other atoms' shares take in part of that weight.", "These states are calculated without spin–orbit coupling, which would split Cs 5p.", "The remaining notes are on the crystal's structure and ground state.", "The gap in r²SCAN is typically 20 to 30% too narrow, by our tests."], "caution": "Some of these results are doubtful; see the notes after them.", "structure": {"cell": {"a": 14.458, "b": 8.023, "c": 9.829}, "sites": [["Cs", "4a", 0, 0.1083, 0], ["Cs", "8b", 0.2097, 0.4539, 0.024], ["H", "8b", 0.0701, 0.2725, 0.53], ["H", "8b", 0.1025, 0.2463, 0.7471], ["H", "8b", 0.1537, 0.0725, 0.7658], ["H", "8b", 0.2193, 0.2069, 0.2587], ["B", "4a", 0, 0.4974, 0.7512], ["B", "8b", 0.0856, 0.2416, 0.32], ["O", "4a", 0, 0.159, 0.2901], ["O", "4a", 0, 0.3408, 0.6988], ["O", "8b", 0.0827, 0.4206, 0.2795], ["O", "8b", 0.1135, 0.225, 0.4652], ["O", "8b", 0.1593, 0.1922, 0.785], ["O", "8b", 0.1597, 0.1555, 0.2399]], "relaxed_in": "r²SCAN", "starting_structure": "a guess, made by putting other elements into another crystal's structure, and relaxing or resizing it with learned potentials"}, "values": {"filled_shells": {"Cs 5p": {"electrons_per_atom": 5.9, "centre_eV": -6.59, "lower_mark_eV": -7.1, "upper_mark_eV": -5.5}, "H 1s": {"electrons_per_atom": 0.4, "centre_eV": -6.7, "lower_mark_eV": -8.0, "upper_mark_eV": -3.7}, "B 2p": {"electrons_per_atom": 1.1, "centre_eV": -5.03, "lower_mark_eV": -7.3, "upper_mark_eV": -2.4}, "O 2p": {"electrons_per_atom": 5.0, "centre_eV": -3.07, "lower_mark_eV": -7.3, "upper_mark_eV": -0.5}}, "shares_within_0.3_eV_of_the_valence_band_top_percent": {"O 2p": 96, "the rest": 3}, "shares_within_0.3_eV_of_the_conduction_band_bottom_percent": {"H 1s": 4, "O 2p": 3, "B 2p": 1, "the rest": 92}, "shares_of_the_highest_filled_state_percent": {"O 2p": 95, "the rest": 4}, "shares_of_the_lowest_empty_state_percent": {"H 1s": 4, "O 2p": 1, "B 2p": 1, "the rest": 94}}, "ground_state": {"method": "r²SCAN", "program": "our DFT code", "energy_above_hull_meV_per_atom": 0, "magnetic_order": "none"}, "notes_on_the_results": {"notes": ["The highest energy at which Cs 5p holds most of the states is −6.06 eV, with no empty range between that and the next filled states.", "The rest of the states lies in shells that aren't named, such as most elements' outer s, or in no orbital, as between the atoms. At the conduction-band bottom it is so large that the named shells are a poor description. Most metals' empty p shells aren't projected on, so their neighbours' counts and shares take in part of that weight."]}, "run_times": {"this_property": ["Our DFT code, r²SCAN single point with density of states (48 atoms, 48 k-points, 384-point k-mesh for the density of states): 3.5 min on 16 vCPUs (Intel Xeon)."]}}